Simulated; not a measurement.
{"property": "local vibrational modes of a defect", "host": "α-Al₂O₃", "formula": "Al2O3", "defect": "N on a site of O paired with N on a site of O", "symbol": "N_O–N_O", "charge": "0", "space_group_of_the_host": "R-3c", "series": ["Local modes of N on a site of O paired with another defect, in α-Al₂O₃", "Local modes of N_O–N_O in α-Al₂O₃, by charge", "Local modes of N_O–N_O(0) across hosts"], "method": "Every value is calculated by DFT, and not measured, in the plane-wave PAW program VASP 6.6.1, and is in the meta-GGA r²SCAN unless it's under another method's name. The cell has 80 sites, on the lattice of r²SCAN in our DFT code, with one mean-value k-point, a cutoff of 500 eV and the PAW files Al, N_GW_new and O_GW_new. Each run began with a rough one in PBEsol. The form and spin that it starts from were the lowest at this charge in HSE06, in a search of many sites, shapes and spins in our DFT code, on an earlier build, in which this charge is stable for some Fermi levels. That leaves out states whose carrier spreads into the host's bands. Such a search misses a lower form in about 4% of cases. r²SCAN relaxed that start, and moved each light atom (N#2 and N#1) by ±0.02 Å along three axes. The other force constants began as the perfect supercell's in r²SCAN, with guessed springs for new bonds. Those that a local mode needs were then calculated, by further moves along it, until at least 95% of it lay along calculated moves. That analysis is by our own code. To compare methods, the screened hybrid HSE06 and the GGAs PBEsol and RPBE were each set to relax the defect in that cell, and to move it there along the highest of those modes, up to three (only the highest of a degenerate set), allowing for a small change in their shape. All keep that one lattice. Each method's own would change its values. There is no dispersion term, spin–orbit coupling, temperature or zero-point expansion of the lattice.", "lab_check": "For modes of heavier atoms, r²SCAN passed a check against 45 measured lines in semiconductors, with none in an oxide. It found no mode for one. Its harmonic values of the rest were 2.0% off on average and 9% at worst, and its changes between defects in one host were 8% off, with the right sign in 269 of the 270 that were over 3%. HSE06 was about 2% off, and PBEsol and RPBE 3 to 4% too low. Over both H and heavier atoms, 45 isotope shifts were 4.6% off. Most of the measured lines were read in abstracts, reviews and tables, and no mode in a gap of the host's bands was among them.", "known_error": "In 95 defects in oxides, nitrides and other crystals with wide gaps, a cell of about twice this size changed local modes by 0.5% on average and 2.6% at most, but for one that relaxed otherwise. A 2×2×2 k-mesh changed those of about 120 defects by 0.2% on average and 3% at most. Harder PAW files at 950 eV changed 115 defects' modes by 0.5% on average and 7% at most. Moving every atom changed three defects' by at most 0.2%. A mode near a band's edge can count as local in one cell and not in another, and one can be missed if it's weakly localised, above all in a gap, or if it lies mostly on a displaced neighbour. Under 1,000 cm⁻¹ HSE06's values, which come from its forces, are now and then rough. ", "definitions": "A local mode here lies outside the perfect crystal's phonon bands (over 1% above their top, or in a gap and 2.5% clear of them), and has at least 30% of its kinetic energy on the light atoms and their neighbours. The defect's other atoms may have modes of their own, which are given apart, and only where they were calculated and lie over 2% above the bands. The point group is that of the atoms within about 3 Å of the defect, to 0.05 Å. Modes that it makes degenerate are given as one, at their mean, since the cell's shape and its k-points can split them, and can lower the point group too. Wavenumbers are harmonic unless they're called anharmonic, and are for each element's commonest isotope. Whether a mode shows in infrared absorption or Raman scattering isn't calculated. A light atom's force constants and own wavenumbers are with every other atom held, along its three principal axes, and aren't lines of a spectrum. Its quartiles are those of the wavenumbers among which its kinetic energy along that axis is shared once all atoms move. Inside the host's bands these are rough, since they rest mostly on the perfect crystal's force constants, and are no sharp lines. A small v is a vacancy.", "structure_in_r²SCAN": {"shape": "One N lies 0.38 Å from a 4-fold site of O, with 1 N at 1.71 Å and 4 Al at 1.88 to 2.19 Å. One N lies 0.66 Å from a 4-fold site of O, with 1 N at 1.71 Å and 3 Al at 1.81 to 1.96 Å. Those two atoms are 1.71 Å apart.", "point_group": "C1", "atoms_Å": {"N#1": "0.000 0.000 0.000", "N#2": "-0.609 0.865 -1.348", "Al#3": "1.165 1.124 -1.068", "Al#4": "-1.508 -0.224 1.105", "Al#5": "-1.409 -0.297 -2.634", "Al#6": "0.917 -1.612 -0.613", "Al#7": "-1.363 2.447 -0.475", "Al#8": "0.900 1.226 1.575"}, "largest_force_left_eV/Å": 0.005}, "electrons_in_r²SCAN": {"net_spin_μB": 0, "least_gap_within_one_spin_at_the_k_point_eV": 4.46, "energies_of_other_net_spins_above_it_unrelaxed_eV": {"2 μB": 3.7}}, "top_of_the_host's_phonon_bands_in_r²SCAN": "877 cm⁻¹, from the force constants of a perfect cell of 190 sites. Those lack the long-range field of the longest longitudinal optical waves, which may lie higher, or in a gap. Without that field a gap among the optical bands can also close, and a mode in it then isn't listed.", "local_modes": [{"r²SCAN_wavenumber_cm⁻¹": 905, "degeneracy": 1, "lies": "3% above the host's phonon bands, but so near them that the longest longitudinal optical waves, which the cell lacks, may reach it", "motion": "It's shared by N#1 and N#2.", "shares_of_its_kinetic_energy": {"N#2": 0.47, "Al#3": 0.2, "N#1": 0.11}, "moves_for_a_longest_of_1": {"N#1": "-0.32 -0.10 0.34", "N#2": "-0.84 -0.36 -0.41", "Al#3": "0.44 0.18 0.01", "Al#4": "0.08 0.01 -0.05", "Al#5": "0.07 0.06 0.08", "Al#7": "0.03 0.05 0.02", "Al#8": "0.04 0.01 -0.06"}, "changes_of_bonds_with_those_moves": {"N#1–N#2": 0.65, "N#2–Al#3": 1.39, "N#2–Al#5": -0.97, "N#2–Al#7": 0.19, "N#1–Al#4": -0.56, "N#1–Al#3": 0.79, "N#1–Al#6": 0.2}, "direction_of_N#2's_move": "65° from the c axis", "isotopes_in_r²SCAN": [{"change": "¹⁵N in place of ¹⁴N at N#2 and N#1", "wavenumber_cm⁻¹": 888, "shift_cm⁻¹": -16.7}], "by_method_cm⁻¹": {"r²SCAN": 905, "HSE06": 910, "PBEsol": 891, "RPBE": 898}, "methods'_range_as_%_of_their_mean": 2.1}], "light_atoms_in_r²SCAN": [{"atom": "N#2", "neighbours_Å": {"N#1": 1.713, "Al#3": 1.814, "Al#5": 1.909, "Al#7": 1.958}, "principal_axes": [{"axis": "-0.76 -0.46 -0.46", "force_constant_eV/Å²": 31.6, "own_wavenumber_cm⁻¹": 783, "quartiles_cm⁻¹": [690, 860, 910]}, {"axis": "-0.65 0.63 0.43", "force_constant_eV/Å²": 23.2, "own_wavenumber_cm⁻¹": 672, "quartiles_cm⁻¹": [550, 730, 780]}, {"axis": "-0.09 -0.63 0.77", "force_constant_eV/Å²": 10.7, "own_wavenumber_cm⁻¹": 457, "quartiles_cm⁻¹": [360, 420, 510]}]}, {"atom": "N#1", "neighbours_Å": {"N#2": 1.713, "Al#4": 1.883, "Al#3": 1.939, "Al#6": 1.953, "Al#8": 2.189}, "principal_axes": [{"axis": "0.77 0.02 -0.64", "force_constant_eV/Å²": 29.7, "own_wavenumber_cm⁻¹": 760, "quartiles_cm⁻¹": [710, 800, 850]}, {"axis": "0.05 0.99 0.10", "force_constant_eV/Å²": 21.6, "own_wavenumber_cm⁻¹": 648, "quartiles_cm⁻¹": [560, 690, 720]}, {"axis": "0.64 -0.11 0.76", "force_constant_eV/Å²": 11.5, "own_wavenumber_cm⁻¹": 472, "quartiles_cm⁻¹": [390, 460, 510]}]}], "bonds_by_method_Å": {"N#1–N#2": {"r²SCAN": 1.713, "HSE06": 1.653, "PBEsol": 1.666, "RPBE": 1.706}}, "host_crystal": {"primitive_cell_Å": ["-4.7596 0.0000 0.0000", "2.3798 -4.1219 0.0000", "-2.3798 1.3740 4.3321"], "supercell_matrices": {"80 sites": [[-2, -2, 0], [-2, 0, 0], [0, 0, -2]]}}, "run_times": ["r²SCAN relaxation, force constants and local modes, in VASP, in the small cell (80 atoms): 1,295 s on 16 vCPUs (Intel Xeon).", "HSE06 relaxation and displacements, in VASP, in the small cell (80 atoms): 1,180 s on 16 vCPUs (AMD EPYC).", "PBEsol relaxation and displacements, in VASP, in the small cell (80 atoms): 252 s on 16 vCPUs (Intel Xeon).", "RPBE relaxation and displacements, in VASP, in the small cell (80 atoms): 236 s on 16 vCPUs (AMD EPYC).", "r²SCAN single point at another spin, in VASP, in the small cell (80 atoms): 109 s on 16 vCPUs (AMD EPYC)."]}